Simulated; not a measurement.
{"series": "Adsorption of WF6 on bixbyite In₂O₃(111)", "what_changes": "how the surface is ended", "about": "These values are gathered from the members' own records, and the series may have further members that aren't given here. A pair of members is compared in the methods that have both. The methods disagree on it if two put it in opposite orders, each by more than any stated margin, and it's otherwise too close to tell if one is within that margin. Signs are counted likewise. A percentage is null where the mean size is within the margin. Agreement between methods doesn't show that they're right.", "quantities": [{"quantity": "adsorption energy, in eV", "methods_and_checks": ["Plane-wave PAW DFT, with one adsorbate in a periodic slab's cell. A learned potential proposed the poses, r²SCAN+rVV10 relaxed the best, and the other functionals took its lowest structure, which they relaxed again on metals and left as it was elsewhere, so another form may be lower in them. Each value is for the lowest structure found in which the adsorbate stays whole, counted from the clean slab and the free adsorbate, and is negative for binding. A member that reacted in every start, or in effect in its lowest structure, is missing. Reactions weren't searched for and no barrier was calculated, so a member with no remark on a lower product may be only metastable too. Members can also differ in their cell, as each one's coverage shows, and unlike surfaces in their slab's thickness and in how fully they're ended."], "members": [{"member": "bare bixbyite In₂O₃(111)", "note": "0.6 per nm²; W bonded to the surface's O at 1.86 Å; the search also met a lower product of a reaction, at -3.32 eV in r²SCAN+rVV10; its class is unchecked against measurements", "r²SCAN+rVV10": -2.04, "rev-vdW-DF2": -1.34, "RPBE-D3": -0.97, "HSE06-D3": -2.01, "ωB97M-V": -2.13}, {"member": "fluorinated bixbyite In₂O₃(111), with 3.4 bridging F per nm²", "note": "0.6 per nm²; W bonded to the surface's O at 1.88 Å, with 1 In–O bond of the slab opened; the search also met a lower product of a reaction, at -2.15 eV in r²SCAN+rVV10; its class is unchecked against measurements", "r²SCAN+rVV10": -1.66, "rev-vdW-DF2": -0.87, "RPBE-D3": -0.35, "HSE06-D3": -1.5, "ωB97M-V": -1.62}, {"member": "fluorinated bixbyite In₂O₃(111), with 10.1 F per nm²", "note": "0.6 per nm²; W bonded to the surface's F at 2.02 Å, with 1 In–F bond of the slab opened; its class is unchecked against measurements", "r²SCAN+rVV10": -1.1, "rev-vdW-DF2": -0.58, "RPBE-D3": -0.26, "HSE06-D3": -0.95, "ωB97M-V": -1.08}, {"member": "hydroxylated bixbyite In₂O₃(111), with 3.4 bridging OH per nm²", "note": "0.6 per nm²; W bonded to the surface's O at 1.78 Å, with 1 In–O and 1 O–H bonds of the slab opened; the search also met a lower product of a reaction, at -2.57 eV in r²SCAN+rVV10; its class is unchecked against measurements", "r²SCAN+rVV10": -2.3, "rev-vdW-DF2": -1.57, "RPBE-D3": -1.19, "HSE06-D3": -2.2, "ωB97M-V": -2.35}], "agreement": {"margin": 0.05, "all methods": {"on_each_member's_sign": {"agree": 4, "disagree": 0}, "on_each_pair's_order": {"agree": 6, "disagree": 0}}, "rev-vdW-DF2 against r²SCAN+rVV10": {"on_each_member's_sign": {"agree": 4, "disagree": 0}, "on_each_pair's_order": {"agree": 6, "disagree": 0}, "mean_difference": 0.685, "mean_absolute_difference_as_percent_of_the_mean_size": 38.6, "mean_absolute_difference_in_changes_between_members_as_percent_of_their_mean_size": 21.1}, "RPBE-D3 against r²SCAN+rVV10": {"on_each_member's_sign": {"agree": 4, "disagree": 0}, "on_each_pair's_order": {"agree": 6, "disagree": 0}, "mean_difference": 1.08, "mean_absolute_difference_as_percent_of_the_mean_size": 61.0, "mean_absolute_difference_in_changes_between_members_as_percent_of_their_mean_size": 36.4}, "HSE06-D3 against r²SCAN+rVV10": {"on_each_member's_sign": {"agree": 4, "disagree": 0}, "on_each_pair's_order": {"agree": 6, "disagree": 0}, "mean_difference": 0.11, "mean_absolute_difference_as_percent_of_the_mean_size": 6.2, "mean_absolute_difference_in_changes_between_members_as_percent_of_their_mean_size": 11.1}, "ωB97M-V against r²SCAN+rVV10": {"on_each_member's_sign": {"agree": 4, "disagree": 0}, "on_each_pair's_order": {"agree": 6, "disagree": 0}, "mean_difference": -0.02, "mean_absolute_difference_as_percent_of_the_mean_size": 2.8, "mean_absolute_difference_in_changes_between_members_as_percent_of_their_mean_size": 11.6}}}]}